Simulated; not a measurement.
{"formula": "ZrNi6In", "space_group": "P4/mmm", "property": "plasma frequency and Fermi velocity", "method": {"name": "r²SCAN", "program": "The DFT code and BoltzTraP2 26.3.1", "known_error": "In our tests on 28 metals, its plasma frequencies missed the measured ones by 13% in the median and were mostly too high, most of all in the magnets Fe and FeSn, at 1.7 and 2.6 times the measured."}, "notes": ["BoltzTraP2 interpolated the bands from 195 irreducible k-points. The sums over the Fermi surface are at 300 K, without spin–orbit coupling. The plasma frequency is Drude's, unscreened. All electrons are taken to have one mean free path λ, which isn't calculated. Correlations that make electrons heavier are left out.", "These are the figures of the magnetic order that is given, and can change much with that order."], "caution": "The crystal's structure or ground state is in some doubt; see the notes after the results.", "values": {"plasma_frequency_eV": 2.87, "rms_fermi_velocity_1e5_m_per_s": 2.63, "resistivity_times_mean_free_path_1e-16_ohm_m2": 20.1, "lowest_plasma_frequency_eV": 2.6, "highest_plasma_frequency_eV": 2.99, "resistivity_times_mean_free_path_along_best_axis_1e-16_ohm_m2": 19.0, "resistivity_times_mean_free_path_along_worst_axis_1e-16_ohm_m2": 22.8, "spin_polarisation_of_current_percent": 8}, "structure": {"cell": {"a": 3.718, "c": 7.347}, "sites": [["Zr", "1a", 0, 0, 0], ["Ni", "1c", 0.5, 0.5, 0], ["Ni", "1d", 0.5, 0.5, 0.5], ["Ni", "4i", 0, 0.5, 0.2505], ["In", "1b", 0, 0, 0.5]], "relaxed_in": "r²SCAN", "starting_structure": "a guess, made by putting other elements into a known structure and scaling its cell"}, "ground_state": {"method": "r²SCAN", "program": "dft", "energy_above_hull_meV_per_atom": 45, "magnetic_order": "ferromagnetic", "kind_of_order_is_decided_in_this_method": false}, "notes_on_the_results": {"notes": ["The plasma frequency is 2.99 eV in the ab plane and 2.60 along c, with a root mean square of 2.87.", "The resistivity times λ is 19.0 × 10⁻¹⁶ Ω m² in the ab plane and 22.8 along c, with a harmonic mean of 20.1.", "The mean plasma frequency is 2.11 eV for the majority spin and 1.94 eV for the minority spin, which add in squares. In these sums the two spins have 0.07 and 0.51 states per eV and atom, with root-mean-square velocities of 5.46 and 1.90 × 10⁵ m/s. With one relaxation time, the current's spin polarisation is 8%, in favour of the majority spin.", "The remaining notes are on the crystal's structure and ground state.", "The magnetic order is undecided, since the lowest states are too close to rank with confidence. DFT often gives a metal weak moments that the real one lacks, so this one's may not be real."]}, "run_times": {"this_property": ["r²SCAN single point with band energies, 3 runs (8 atoms, 968 k-points, spin-polarised): from 8 s (bands at 90 k-points) to 22 s (bands at 320 k-points) on 16 vCPUs (AMD EPYC), summing to 38 s.", "BoltzTraP2, band interpolation and Boltzmann transport, 2 runs (8 atoms, 16 bands): 7 s (90 irreducible k-points) and 7 s (195 irreducible k-points) on 4 vCPUs (Intel Xeon).", "Together these used 11 vCPU-minutes."]}}